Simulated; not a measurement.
{"title": "Diffusion of Au through MoSi₂, as an interstitial", "series": ["Au in silicides, between the sites", "Guests in MoSi₂, between the sites"], "method": "Plane-wave PAW DFT in our DFT code, in a neutral periodic cell of the ideal crystal, of fixed size, at 0 K, with no zero-point energy or spin–orbit coupling. The learned potential PET-OMat-S 1.0 proposed starting structures, and gives none of the values. r²SCAN relaxed them with quicker settings: a 2×2×2 k-mesh, a smearing of 0.2 eV, coarser grids, larger cores for a host's late metals, and plane waves that fade out around 390 eV. r²SCAN's energies are single points at those structures, on a 5×5×5 mesh (interpolated from a coarser one) with that cutoff at 450 eV and a search for lower electronic and magnetic states, and are extrapolated from a smearing of 0.1 eV to none. PBEsol, RPBE and optB86b-vdW gave single points on the coarse mesh, with spin only where r²SCAN has moments and with those structures stretched to each one's own lattice, and take r²SCAN's correction for the mesh.", "search": "The potential found 7 forms and tried 45 paths between them. r²SCAN then made 12 relaxations, screened the saddles that could matter by single points, and made 14 climbing-image elastic bands, from bent starts. No saddle's vibrations were calculated. The search lets the guest push out a host atom that stays near, but adds no other defect to the ideal crystal. This is diffusion through the perfect lattice, while in a real film grain boundaries are often much faster.", "definitions": "The migration barrier is the highest saddle of the lowest path found on which the guest can travel without end, over the defect's lowest form. The highest saddle over the guest's own element is the solution energy plus the barrier. The guest comes from face-centred cubic Au. A relaxation volume is by how much the defect would swell the crystal at a fixed shape (which the bulk modulus also assumes), and directions are on the conventional cell's three axes.", "known_errors": "Interstitials' barriers in compounds haven't been checked against measurements. In tests, a final mesh 1.6 times as dense moved 9 barriers by 0.01 eV on average (0.4% of their size, and 0.03 eV at most), and 21 vacancies' formation energies by 0.03 eV on average (1.4% of their size, and 0.13 eV at most). Cells of twice the size moved 14 barriers by 0.09 eV on average (3.0% of their size, and 0.39 eV at most), and 12 vacancies' formation energies by 0.07 eV on average (2.3% of their size, and 0.29 eV at most). VASP in our DFT code's place moved 7 barriers by 0.01 eV on average (0.3% of their size, and 0.02 eV at most), and 4 vacancies' formation energies by 0.01 eV on average (0.3% of their size, and 0.02 eV at most). The search can miss a lower path or form. Of 53 routes that a test searched again, twice as hard and with other potentials, 4 ended with a saddle or a resting form over 0.1 eV lower, and 2 with one that much higher, by up to 23% of the barrier. ", "host": {"name": "MoSi₂", "structure": "tetragonal MoSi₂ type", "space_group": "I4/mmm (139)", "r²SCAN lattice constants, Å": [3.202, 3.202, 7.819], "r²SCAN bulk modulus, GPa": 219, "supercell": "192 sites, at least 15.01 Å from their images", "formation energy, eV per atom": {"r²SCAN": -0.47, "PBEsol": -0.6, "RPBE": -0.46, "optB86b-vdW": -0.46}, "r²SCAN mean Bader charges, e": {"Mo": 0.15, "Si": -0.08}, "r²SCAN chemical potentials, in eV from the pure elements'": {"Mo-rich": {"Mo": 0.0, "Si": -0.71}, "Si-rich": {"Mo": -1.41, "Si": 0.0}}}, "values": {"migration barrier, eV": {"r²SCAN": 1.48, "PBEsol": 1.44, "RPBE": 1.34, "optB86b-vdW": 1.38}, "solution energy, eV": {"r²SCAN": 5.92, "PBEsol": 5.77, "RPBE": 5.63, "optB86b-vdW": 5.53}, "highest saddle over the guest's own element, eV": {"r²SCAN": 7.4, "PBEsol": 7.2, "RPBE": 6.97, "optB86b-vdW": 6.91}, "directions": "That barrier is for travel within the (0 0 1) plane or any equivalent.", "migration barrier in all three dimensions (an upper bound), eV": {"r²SCAN": 3.55, "PBEsol": 3.55, "RPBE": 3.3, "optB86b-vdW": 3.34}, "agreement": "r²SCAN, PBEsol, RPBE and optB86b-vdW put the migration barrier from 1.34 to 1.48 eV, a spread of 9% of r²SCAN's value."}, "rates": {"about": "Each is log₁₀ of a rate in s⁻¹, as ν exp(−E/kT) with that functional's energy. ν is 4.6 THz, the frequency in a sine-shaped well of the limiting hop's r²SCAN height, length and mass. That leaves out the entropy and the number of equivalent hops, which can add two or more decades, and an error of 0.1 eV is 0.75 decades at 400 °C.", "one interstitial's passages over the highest saddle": {"100 °C": {"r²SCAN": -7.3, "PBEsol": -6.7, "RPBE": -5.5, "optB86b-vdW": -6.0}, "400 °C": {"r²SCAN": 1.6, "PBEsol": 1.9, "RPBE": 2.6, "optB86b-vdW": 2.3}, "800 °C": {"r²SCAN": 5.7, "PBEsol": 5.9, "RPBE": 6.4, "optB86b-vdW": 6.2}}}, "the lowest form, in r²SCAN": {"form": "The guest lies off the sites, 1.73 Å from the nearest.", "guest's nearest atoms' distances, Å": {"Si": [2.23, 2.23, 2.23, 2.23], "Mo": [2.67, 2.67, 2.67, 2.67]}, "guest's Bader charge, e": -2.55, "guest's Bader volume, Å³": 20.6, "guest's moment, μB": 0.0, "relaxation volume, Å³": 29.2, "atoms around the guest (x y z from it, Å)": "Si 0.00 2.13 0.67; Si 0.00 -2.13 0.67; Si 2.13 0.00 -0.67; Si -2.13 0.00 -0.67; Mo 1.72 0.00 2.04; Mo 0.00 -1.72 -2.04; Mo 0.00 1.72 -2.04; Mo -1.72 0.00 2.04"}, "the highest saddle, in r²SCAN": {"on a hop in which": "an atom of Si moves 1.28 Å and an atom of Si moves 1.27 Å", "guest's nearest atoms' distances, Å": {"Si": [2.21, 2.51, 2.52, 2.55], "Mo": [2.6, 2.63, 2.78, 2.85]}, "guest's moment, μB": 0.0, "relaxation volume, Å³": 28.3, "atoms around the guest (x y z from it, Å)": "Si -0.39 1.95 0.97; Si 1.62 -1.34 1.37; Si -1.63 -1.33 1.39; Si -0.01 0.26 -2.54; Mo 1.71 -1.42 -1.36; Mo -1.73 -1.43 -1.37; Mo 0.01 0.28 2.77; Mo 1.62 1.97 -1.27; Mo -1.69 1.97 -1.28; Si -0.02 -2.92 0.00; Si 1.88 1.88 1.39; Si 3.20 0.25 -0.01; Si -3.27 0.02 -0.08; Si -2.66 1.88 1.04"}, "path": {"about": "Energies here are r²SCAN's with the quicker settings, over form A, which is the lowest with the final ones. These hops can be repeated without end, and each round advances the guest by 3.2 Å along [1 0 0] on average.", "forms": {"A": {"energy, eV": 0.0, "form": "The guest lies off the sites, 1.73 Å from the nearest."}, "B": {"energy, eV": 1.22, "form": "The guest is on a site of Si, 0.45 Å from its centre. An atom of Si (2.2 Å from the guest) lies off the sites, 2.16 Å from an atom of Si."}, "C": {"energy, eV": 1.07, "form": "The guest is on a site of Si, 0.07 Å from its centre. An atom of Si (3.6 Å from the guest) lies off the sites, 2.19 Å from an atom of Si."}}, "hops": [{"from": "A", "to": "B", "in which": "the guest moves 1.32 Å and an atom of Si moves 1.31 Å", "top, eV": 1.29}, {"from": "B", "to": "C", "in which": "an atom of Si moves 1.28 Å and an atom of Si moves 1.27 Å", "top, eV": 1.47}, {"from": "C", "to": "C", "in which": "an atom of Si moves 1.35 Å and an atom of Si moves 1.35 Å", "top, eV": 1.43}, {"from": "C", "to": "B", "in which": "an atom of Si moves 1.28 Å and an atom of Si moves 1.27 Å", "top, eV": 1.47}, {"from": "B", "to": "A", "in which": "the guest moves 1.32 Å and an atom of Si moves 1.31 Å", "top, eV": 1.29}]}, "run_times": ["r²SCAN relaxation of the perfect supercell, in our DFT code (192 atoms): 129 s on 16 vCPUs (AMD EPYC).", "r²SCAN single points at the full cutoff, on the fine mesh with a search for lower electronic states, and on the coarse mesh, in our DFT code, 6 runs (192 to 193 atoms): 595 to 1,142 s each on 32 vCPUs (AMD EPYC, Intel Xeon).", "single points in PBEsol, RPBE, optB86b-vdW, in our DFT code, 2 runs (192 to 193 atoms): 216 to 1,542 s each on 8 vCPUs (AMD EPYC).", "relaxations of a reference crystal or molecule in each functional, in our DFT code, 8 runs (1 to 8 atoms): 5 to 59 s each on 8 vCPUs (AMD EPYC, Intel Xeon).", "a search for forms and paths with the learned potential PET-OMat-S 1.0, which only proposes structures (193 atoms): 916 s on 8 vCPUs (AMD EPYC).", "a stretch of the search for the lowest path, which is many r²SCAN relaxations and elastic bands, in our DFT code, 5 runs (193 atoms): 2,606 to 3,157 s each on 16 vCPUs (AMD EPYC, Intel Xeon)."]}